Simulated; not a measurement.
{"property": "how strain changes a point defect's energies", "host": "silicon", "formula": "Si", "defect": "C on a site of Si paired with Sn on a site of Si", "symbol": "C_Si–Sn_Si", "method": "Plane-wave PAW DFT, in a supercell of 256 sites with one k-point away from Γ, Gaussian smearing of 0.01 eV and no symmetry, at 0 K and without vibrations, dispersion or spin–orbit coupling. Each charge starts from its own lowest site, structure and spin, which a search of many sites, rebonded shapes and random moves had found in r²SCAN and HSE06, without strain and with an older build. HSE06 relaxed the atoms to 0.005 eV/Å without strain, and to 0.01 at each strain of the series. DD-r²SCAN and r²SCAN each moved the atoms again, without strain. Each method has its own lattice and elastic constants, and its cutoff's middle is 390 eV in HSE06, 450 eV in DD-r²SCAN and 450 eV in r²SCAN. DD-r²SCAN is a dielectric-dependent global hybrid on r²SCAN, whose 8.5% of exact exchange is the inverse of r²SCAN's optical permittivity. G₀W₀ gives only the slope of the host's gap, on r²SCAN's orbitals and lattice and among 6×6×6 k-points, and warned that its gap or screening isn't converged. Each relaxed cell was searched for lower electronic states. A strained one starts from the unstrained structure and magnetic order, so another form may come lower under strain. Dipoles come from the stress less the perfect supercell's, averaged over the defect's own symmetry.", "known_error": "Against measurements, and as a share of their mean size, HSE06 missed the volumes of 12 dopants in Si, Ge, GaAs and diamond by 20% on average, the pressure shifts of 16 levels in Si, Ge, GaAs and InP by 19%, and the traceless dipoles of 6 defects in Si and diamond by 26%, with every clear sign right. Most of those levels' shifts are largely the band's own. No other host was checked, and so no oxide or nitride.", "definitions": "Strain and stress are positive in tension. The conventional cell's a lies along x and its b in the plane of x and y, and tensors are listed as xx, yy, zz, yz, xz and xy. The elastic dipole is minus the formation energy's slope in the strain, with the atoms' chemical potentials fixed. The relaxation volume is that energy's slope in the pressure, where 1 Å³ is 6.24 meV/GPa. It's the crystal's change of volume at a fixed number of sites. An atom's listed neighbours are only its nearest, and may leave out bonds that are over about a tenth longer. Under biaxial strain the crystal is a film on the named plane with a free face, and under uniaxial stress a bar along the named direction with free sides, both by linear elasticity. Slopes are for the printed orientation under each equivalent plane or direction. The series takes at each sign the one that lowers the energy most, as if the defect could turn.", "notes": [], "host_crystal": {"space_group": "Fd-3m", "a_b_c_Å": {"HSE06": [5.439, 5.439, 5.439], "DD-r²SCAN": [5.438, 5.438, 5.438], "r²SCAN": [5.444, 5.444, 5.444]}, "volume_per_atom_Å3": {"HSE06": 20.11, "DD-r²SCAN": 20.1, "r²SCAN": 20.17}, "bulk_modulus_GPa": {"HSE06": 98, "DD-r²SCAN": 99, "r²SCAN": 97}, "elastic_constants_in_HSE06_GPa": {"C11": 169, "C12": 63, "C44": 81}, "band_gap_eV": {"HSE06": 1.14, "DD-r²SCAN": 1.13, "r²SCAN": 0.77}, "gap_under_pressure_meV_per_GPa": {"HSE06": -17.8, "DD-r²SCAN": -17.0, "r²SCAN": -17.7, "G₀W₀": -15.4}}, "states": [{"charge": 0, "net_spin_μB": 0, "structure_in_HSE06": {"point_group_within_0.04_Å": "3m", "in_words": "One C has 3 Si at 1.97 Å and 1 Sn at 2.27 Å, and lies 0.20 Å from a site of Si, which in the perfect crystal has 4 neighbours at a mean 2.35 Å. One Sn has 1 C at 2.27 Å and 3 Si at 2.57 Å, and lies 0.28 Å from a site of Si, which in the perfect crystal has 4 neighbours at a mean 2.35 Å. The host's other largest moves are Si by 0.33 Å, Si by 0.33 Å and Si by 0.33 Å.", "nearest_atoms_Å": ["Sn -0.66 0.66 0.66", "C 0.66 -0.66 -0.66", "Si -0.58 -1.74 -1.74", "Si 1.74 0.58 -1.74", "Si 1.74 -1.74 0.58", "Si 0.64 2.22 2.22", "Si -2.22 2.22 -0.64", "Si -2.22 -0.64 2.22"]}, "Bader_charges_and_volumes_in_HSE06": "C -2.31 e and 18.8 Å³; Sn +0.53 e and 23.9 Å³", "elastic_dipole_eV": {"HSE06": [-7.8, -7.8, -7.8, 0.7, -0.7, -0.7], "DD-r²SCAN": [-7.6, -7.6, -7.6, 0.7, -0.7, -0.7], "r²SCAN": [-7.4, -7.4, -7.4, 0.7, -0.7, -0.7]}, "relaxation_volume_Å3": {"HSE06": -12.8, "DD-r²SCAN": -12.4, "r²SCAN": -12.2}, "slopes_of_the_formation_energy": {"meV_per_%_of_biaxial_strain": {"(0 0 1), (0 1 0), (1 0 0)": {"HSE06": 98, "DD-r²SCAN": 97, "r²SCAN": 93}}, "meV_per_%_of_strain_under_uniaxial_stress": {"[1 1 0], [1 0 1], [0 1 -1]": {"HSE06": 53, "DD-r²SCAN": 52, "r²SCAN": 51}, "[1 -1 0], [1 0 -1], [0 1 1]": {"HSE06": 39, "DD-r²SCAN": 38, "r²SCAN": 37}}}}], "agreement_of_the_methods": "Each of the defect's volumes and slopes has 3 methods. Of the 4 that aren't close to zero, they agree on every sign, and their range is a median 5% of the largest size.", "series_in_HSE06": {"hydrostatic_pressure": {"volume_change_%": [-1.5, 0.0, 1.5], "pressure_GPa": [1.52, 0.0, -1.42], "band_gap_eV": [1.109, 1.136, 1.162], "charge_0": {"change_in_formation_energy_meV": [-120, 0, 115], "mean_distance_from_C_to_its_3_nearest_Si_Å": [1.961, 1.972, 1.983], "mean_distance_from_Sn_to_its_1_nearest_C_Å": [2.257, 2.27, 2.282]}}, "biaxial_strain_on_(0 0 1)_unless_another_is_named": {"strain_%": [-2.0, -1.0, 0.0, 1.0, 2.0], "stress_GPa": [-3.92, -1.9, 0.0, 1.8, 3.49], "volume_change_per_unit_strain": 1.26, "band_gap_eV": [0.89, 1.015, 1.136, 0.965, 0.799], "charge_0": {"change_in_formation_energy_meV": [-207, -101, 0, 96, 186], "mean_distance_from_C_to_its_3_nearest_Si_Å": [1.954, 1.963, 1.972, 1.981, 1.989], "mean_distance_from_Sn_to_its_1_nearest_C_Å": [2.25, 2.259, 2.27, 2.28, 2.29]}}, "uniaxial_stress_along_[1 1 0]_unless_another_is_named": {"strain_%": [-1.0, 0.0, 1.0], "stress_GPa": [-1.76, 0.0, 1.7], "volume_change_per_unit_strain": 0.59, "band_gap_eV": [1.027, 1.136, 1.048], "charge_0": {"direction": ["[1 1 0]", null, "[1 -1 0]"], "change_in_formation_energy_meV": [-54, 0, 38], "mean_distance_from_C_to_its_3_nearest_Si_Å": [1.966, 1.972, 1.975], "mean_distance_from_Sn_to_its_1_nearest_C_Å": [2.268, 2.27, 2.278]}}}, "run_times": ["HSE06 relaxation and search for lower states of the perfect supercell, in the DFT code (256 atoms): 30 s on one H200.", "HSE06 relaxation and search for lower states, in the DFT code (256 atoms): 39 s on one H100.", "HSE06 relaxations and searches for lower states under strain of the perfect supercell, in the DFT code, 2 runs (256 atoms): 59 to 105 s each on one H100.", "HSE06 relaxations and searches for lower states under strain of the perfect supercell, in the DFT code, 2 runs (256 atoms): 61 to 65 s each on one H200.", "HSE06 relaxations and searches for lower states under strain, in the DFT code (256 atoms): 257 s on one H100.", "DD-r²SCAN relaxation and search for lower states of the perfect supercell, in the DFT code (256 atoms): 47 s on one H200.", "DD-r²SCAN relaxation and search for lower states, in the DFT code (256 atoms): 49 s on one H100.", "r²SCAN relaxation and search for lower states of the perfect supercell, in the DFT code (256 atoms): 158 s on 16 vCPUs (AMD EPYC).", "r²SCAN relaxation and search for lower states, in the DFT code (256 atoms): 223 s on 16 vCPUs (Intel Xeon)."]}